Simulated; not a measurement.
{"property": "how strain changes a point defect's energies", "host": "zinc-blende InP", "formula": "InP", "defect": "Be on a site of In paired with S on a site of P", "symbol": "Be_In–S_P", "method": "Plane-wave PAW DFT, in a supercell of 256 sites with one k-point away from Γ, Gaussian smearing of 0.01 eV and no symmetry, at 0 K and without vibrations, dispersion or spin–orbit coupling. Each charge starts from its own lowest site, structure and spin, which a search of many sites, rebonded shapes and random moves had found in r²SCAN and HSE06, without strain and with an older build. HSE06 relaxed the atoms to 0.005 eV/Å without strain, and to 0.01 at each strain of the series. DD-r²SCAN and r²SCAN each moved the atoms again, without strain. Each method has its own lattice and elastic constants, and its cutoff's middle is 390 eV in HSE06, 450 eV in DD-r²SCAN and 450 eV in r²SCAN. DD-r²SCAN is a dielectric-dependent global hybrid on r²SCAN, whose 10.3% of exact exchange is the inverse of r²SCAN's optical permittivity. Each relaxed cell was searched for lower electronic states. A strained one starts from the unstrained structure and magnetic order, so another form may come lower under strain. Dipoles come from the stress less the perfect supercell's, averaged over the defect's own symmetry.", "known_error": "Against measurements, and as a share of their mean size, HSE06 missed the volumes of 12 dopants in Si, Ge, GaAs and diamond by 20% on average, the pressure shifts of 16 levels in Si, Ge, GaAs and InP by 19%, and the traceless dipoles of 6 defects in Si and diamond by 26%, with every clear sign right. Most of those levels' shifts are largely the band's own. No other host was checked, and so no oxide or nitride.", "definitions": "Strain and stress are positive in tension. The conventional cell's a lies along x and its b in the plane of x and y, and tensors are listed as xx, yy, zz, yz, xz and xy. The elastic dipole is minus the formation energy's slope in the strain, with the atoms' chemical potentials fixed. The relaxation volume is that energy's slope in the pressure, where 1 Å³ is 6.24 meV/GPa. It's the crystal's change of volume at a fixed number of sites. An atom's listed neighbours are only its nearest, and may leave out bonds that are over about a tenth longer. Under biaxial strain the crystal is a film on the named plane with a free face, and under uniaxial stress a bar along the named direction with free sides, both by linear elasticity. Slopes are for the printed orientation under each equivalent plane or direction. The series takes at each sign the one that lowers the energy most, as if the defect could turn.", "notes": [], "host_crystal": {"space_group": "F-43m", "a_b_c_Å": {"HSE06": [5.902, 5.902, 5.902], "DD-r²SCAN": [5.892, 5.892, 5.892], "r²SCAN": [5.907, 5.907, 5.907]}, "volume_per_atom_Å3": {"HSE06": 25.7, "DD-r²SCAN": 25.57, "r²SCAN": 25.76}, "bulk_modulus_GPa": {"HSE06": 69, "DD-r²SCAN": 71, "r²SCAN": 68}, "elastic_constants_in_HSE06_GPa": {"C11": 100, "C12": 54, "C44": 47}, "band_gap_eV": {"HSE06": 1.36, "DD-r²SCAN": 1.53, "r²SCAN": 1.03}, "gap_under_pressure_meV_per_GPa": {"HSE06": 88.5, "DD-r²SCAN": 87.7, "r²SCAN": 85.5}}, "states": [{"charge": 0, "net_spin_μB": 0, "structure_in_HSE06": {"point_group_within_0.04_Å": "3m", "in_words": "One Be has 3 P at 2.24 Å and 1 S at 2.39 Å, and lies on a site of In, which in the perfect crystal has 4 neighbours at a mean 2.56 Å. One S has 1 Be at 2.39 Å and 3 In at 2.64 Å, and lies 0.23 Å from a site of P, which in the perfect crystal has 4 neighbours at a mean 2.56 Å.", "nearest_atoms_Å": ["Be 0.69 -0.69 -0.69", "S -0.69 0.69 0.69", "P -0.65 -1.96 -1.96", "P 1.96 0.65 -1.96", "P 1.96 -1.96 0.65", "In -2.28 2.28 -0.69", "In 0.69 2.28 2.28", "In -2.28 -0.69 2.28"]}, "Bader_charges_and_volumes_in_HSE06": "Be +1.60 e and 2.8 Å³; S -1.10 e and 31.1 Å³; the perfect host's In +0.99 e and 21.4 Å³; the perfect host's P -0.99 e and 30.0 Å³", "elastic_dipole_eV": {"HSE06": [-10.3, -10.3, -10.3, 0.3, -0.3, -0.3], "DD-r²SCAN": [-10.3, -10.3, -10.3, 0.4, -0.4, -0.4], "r²SCAN": [-10.1, -10.1, -10.1, 0.3, -0.3, -0.3]}, "relaxation_volume_Å3": {"HSE06": -23.9, "DD-r²SCAN": -23.1, "r²SCAN": -23.7}, "slopes_of_the_formation_energy": {"meV_per_%_of_biaxial_strain": {"(0 0 1), (0 1 0), (1 0 0)": {"HSE06": 96, "DD-r²SCAN": 93, "r²SCAN": 92}}, "meV_per_%_of_strain_under_uniaxial_stress": {"[1 1 0], [0 1 -1], [1 0 1]": {"HSE06": 51, "DD-r²SCAN": 50, "r²SCAN": 49}, "[1 -1 0], [1 0 -1], [0 1 1]": {"HSE06": 44, "DD-r²SCAN": 42, "r²SCAN": 42}}}}], "agreement_of_the_methods": "Each of the defect's volumes and slopes has 3 methods. Of the 4 that aren't close to zero, they agree on every sign, and their range is a median 4% of the largest size.", "series_in_HSE06": {"hydrostatic_pressure": {"volume_change_%": [-1.5, 0.0, 1.5], "pressure_GPa": [1.08, 0.0, -1.0], "band_gap_eV": [1.456, 1.364, 1.272], "charge_0": {"change_in_formation_energy_meV": [-160, 0, 150], "mean_distance_from_Be_to_its_3_nearest_P_Å": [2.223, 2.238, 2.251], "mean_distance_from_S_to_its_1_nearest_Be_Å": [2.354, 2.388, 2.43]}}, "biaxial_strain_on_(0 0 1)_unless_another_is_named": {"strain_%": [-2.0, -1.0, 0.0, 1.0, 2.0], "stress_GPa": [-2.05, -0.99, 0.0, 0.94, 1.82], "volume_change_per_unit_strain": 0.93, "band_gap_eV": [1.398, 1.384, 1.364, 1.24, 1.119], "charge_0": {"change_in_formation_energy_meV": [-201, -98, 0, 94, 182], "mean_distance_from_Be_to_its_3_nearest_P_Å": [2.221, 2.229, 2.238, 2.245, 2.252], "mean_distance_from_S_to_its_1_nearest_Be_Å": [2.341, 2.367, 2.388, 2.419, 2.452]}}, "uniaxial_stress_along_[1 1 0]_unless_another_is_named": {"strain_%": [-1.0, 0.0, 1.0], "stress_GPa": [-0.97, 0.0, 0.94], "volume_change_per_unit_strain": 0.46, "band_gap_eV": [1.339, 1.364, 1.302], "charge_0": {"direction": ["[1 1 0]", null, "[1 -1 0]"], "change_in_formation_energy_meV": [-52, 0, 42], "mean_distance_from_Be_to_its_3_nearest_P_Å": [2.229, 2.238, 2.236], "mean_distance_from_S_to_its_1_nearest_Be_Å": [2.399, 2.388, 2.434]}}}, "run_times": ["HSE06 relaxation and search for lower states of the perfect supercell, in the DFT code (256 atoms): 72 s on one H200.", "HSE06 relaxation and search for lower states, in the DFT code (256 atoms): 72 s on one H100.", "HSE06 relaxations and searches for lower states under strain of the perfect supercell, in the DFT code, 4 runs (256 atoms): 112 to 225 s each on one H200.", "HSE06 relaxations and searches for lower states under strain, in the DFT code (256 atoms): 596 s on one H100.", "DD-r²SCAN relaxation and search for lower states of the perfect supercell, in the DFT code (256 atoms): 83 s on one H200.", "DD-r²SCAN relaxation and search for lower states, in the DFT code (256 atoms): 96 s on one H100.", "r²SCAN relaxation and search for lower states of the perfect supercell, in the DFT code (256 atoms): 167 s on 32 vCPUs (AMD EPYC).", "r²SCAN relaxation and search for lower states, in the DFT code (256 atoms): 301 s on 32 vCPUs (AMD EPYC 9755)."]}